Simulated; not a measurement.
{"series": "Local modes of C_Si–Ga_Si in 4H-SiC, by charge", "what_changes": "the charge", "about": "These values are gathered from the members' own records, and the series may have further members that aren't given here. A pair of members is compared in the methods that have both. The methods disagree on it if two put it in opposite orders, each by more than any stated margin, and it's otherwise too close to tell if one is within that margin. Signs are counted likewise. A percentage is null where the mean size is within the margin. Agreement between methods doesn't show that they're right.", "quantities": [{"quantity": "the harmonic wavenumber of the highest local vibrational mode of the defect's light atoms and their neighbours, in cm⁻¹", "methods_and_checks": ["Plane-wave PAW DFT in VASP, by finite displacements, in cells of 64 to 224 sites. Each method relaxes the defect itself, on one fixed lattice. A mode counts as local only outside the host's phonon bands, so a defect with none may still vibrate faster than one whose mode lies in a gap between them. Another method's value is for the mode that is highest in r²SCAN, though it may not be that method's own highest. It's r²SCAN's value times their ratio, which may be from a smaller cell or fewer k-points. A small v is a vacancy. For modes of heavier atoms, r²SCAN passed a check against 45 measured lines in semiconductors, with none in an oxide. It found no mode for one. Its harmonic values of the rest were 2.0% off on average and 9% at worst, and its changes between defects in one host were 8% off, with the right sign in 269 of the 270 that were over 3%. HSE06 was about 2% off, and PBEsol and RPBE 3 to 4% too low."], "members": [{"member": "-1", "note": "In r²SCAN it lies in the gap between the host's phonon bands, from 627 to 740 cm⁻¹. It's mostly a motion of the atoms about the light ones.", "r²SCAN": 706.0, "HSE06": 710.0, "PBEsol": 695.0}, {"member": "0", "note": "In r²SCAN it lies in the gap between the host's phonon bands, from 627 to 740 cm⁻¹. It's mostly a motion of the atoms about the light ones.", "r²SCAN": 702.0, "HSE06": 730.0, "PBEsol": 714.0, "RPBE": 713.0}], "agreement": {"margin": 10.0, "all methods": {"on_each_member's_sign": {"agree": 2, "disagree": 0}, "on_each_pair's_order": {"agree": 0, "disagree": 0, "too_close_to_tell": 1}}, "HSE06 against r²SCAN": {"on_each_member's_sign": {"agree": 2, "disagree": 0}, "on_each_pair's_order": {"agree": 0, "disagree": 0, "too_close_to_tell": 1}, "mean_difference": 16.0, "mean_absolute_difference_as_percent_of_the_mean_size": 2.3, "mean_absolute_difference_in_changes_between_members_as_percent_of_their_mean_size": null}, "PBEsol against r²SCAN": {"on_each_member's_sign": {"agree": 2, "disagree": 0}, "on_each_pair's_order": {"agree": 0, "disagree": 0, "too_close_to_tell": 1}, "mean_difference": 0.5, "mean_absolute_difference_as_percent_of_the_mean_size": 1.6, "mean_absolute_difference_in_changes_between_members_as_percent_of_their_mean_size": null}}}]}